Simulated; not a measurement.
{"material": "P6₃/mmc Hf(10-11) on Pnnm FeSe₂(001)", "family": "metals on semiconductors and insulators", "design": {"substrate": "FeSe2", "film": "Hf", "fit": 1}, "method": "One abrupt interface between two stoichiometric slabs in vacuum, at 0 K, with the film strained to the substrate. Indices are on the axes of each space group's standard setting. Each crystal was relaxed beforehand in r²SCAN+rVV10 in VASP. The learned potential PET-MAD ranked its faces and endings, and with D3 chose the arrangement, and but for magnetic metals and some other magnets set the film's thinning and inner displacements and each slab's far face, which DFT holds as they are. r²SCAN+rVV10 in our DFT code (PAW, 480 eV, dipole correction) relaxed up to 6 Å on each side of the interface, and the same atoms of each slab alone, for up to three pairs of endings. The values are those of the pair with the highest work of separation less the cost of its two cuts, which is the potential's less what the bare slabs gain in DFT. Band edges are those of the unstrained bulk crystals in HSE06, plus any spin–orbit shift, lined up by the atoms' potentials in each slab's middle, and followed to the interface along any field there. The spin–orbit shifts of FeSe₂ are from r²SCAN in VASP.", "check_against_measurements": {"summary": "The barriers were compared with published measurements on 249 pairs, whatever face was measured and with a pair's two barriers related by its measured gap, and were 0.45 eV off for electrons and 0.53 for holes (root mean square), with the largest misses on wide gaps. Their differences between two substrates under one metal beat predicting none, though for electrons only narrowly without the gaps of over 5 eV, but those between two metals on one substrate didn't: they were 0.44 eV off against 0.38, though 70% of those measured at 0.2 eV or more had the right sign. The works were compared with those of 62 pairs, mostly from liquid drops on ceramics or glass and then raised by 28% (the median by which the solid metals' calculated surface energies exceed their liquids' measured surface tensions), and were 0.76 J/m² too high on average, most of all on nitrides, SiC and diamond, and their differences were worse than predicting none (1.04 against 0.54 J/m²). The dipole is unchecked. Where two metals' barriers were calculated to differ by 0.65 eV or more, the measured difference was typically a third of that, so a ranking of metals is the calculation's, and may not hold in real contacts. The 25 electron barriers that were calculated at 0.6 eV or less, with 1.5 eV or more for holes, were 0.5 eV too low on average. About a fifth of the library was added after this comparison: most of its magnets, ordered alloys and semimetals, every crystal of over 24 atoms, and those with Pr, Nd or a noble gas. Eleven electron barriers with those metals, seven of them Cr's, were then 0.77 eV off, or 0.43 without Cr on BN, which was 2.2 eV too low. Three more were stopped unfinished.", "properties": {"electron barrier": {"bar": "missed, with an error in a change of substrate of 0.63 eV, against a bar of 0.40 and 1.31 for predicting no change", "least_change_taken_as_resolved": "0.65 eV"}, "hole barrier": {"bar": "missed, with an error in a change of substrate of 0.80 eV, against a bar of 0.40 and 1.71 for predicting no change", "least_change_taken_as_resolved": "0.8 eV"}}, "failed": {"a barrier's change between two metals on one substrate": "an error of 0.44 eV, against a bar of 0.40 and 0.38 for predicting no change", "work of separation": "an error in a change of 1.04 J/m², against a bar of 0.45 and 0.54 for predicting no change"}}, "known_limit": "Against measurements of liquid metals on crystals with a gap, this method's works of separation did worse than predicting no change. They are those of ideal, clean faces, and can be many times the measured ones, above all on diamond, SiC and nitrides.", "warnings": ["Nothing tests how far the two crystals would react in time, or whether this interface could be grown. Other faces, endings or oxygen contents can give very different values."], "caution": "Some of these results are doubtful; see the notes after them.", "substrate": {"formula": "FeSe2", "space_group": "Pnnm", "lattice_lengths_A": [4.77, 5.745, 3.572], "face": "(001)", "cells_in_the_ending": 1, "outer_planes_before_relaxing": "FeSe₂, FeSe₂ at 1.8 Å", "on_the_relaxed_bare_face": "each element's outermost atom lies at a depth of 0.0 Å for Se and 0.3 Å for Fe", "hse06_gap_eV": 1.55, "r2scan_rvv10_gap_without_spin_orbit_coupling_eV": 0.79, "spin_orbit_coupling_included": true, "bare_ionisation_energy_eV": 5.61, "bare_electron_affinity_eV": 4.06}, "film": {"formula": "Hf", "space_group": "P6_3/mmc", "lattice_lengths_A": [3.183, 3.183, 5.022], "face": "(10-11)", "cells_in_the_ending": 1, "outer_planes_before_relaxing": "Hf, Hf at 0.4 Å, Hf at 2.4 Å, Hf at 2.8 Å", "note": "The lattice lengths are the unstrained crystal's, and the bare levels the strained film's.", "bare_work_function_eV": 3.99}, "fit": "3 cells of Hf(10-11) on 2 of FeSe₂(001), with [01-1-1] along [110], in 54.8 Å² and 108 atoms; the film is strained by +0.3% and −0.1% in the plane and +0.0% along its normal", "values": {"electron_barrier_eV": 0.67, "hole_barrier_eV": 0.88, "work_of_separation_J_per_m2": 3.46, "shortest_distance_across_A": 2.41, "interface_dipole_eV": -0.74}, "standard_errors": {}, "definitions": {"electron_barrier_eV": "The substrate's conduction edge less the Fermi level.", "hole_barrier_eV": "The Fermi level less the substrate's valence edge.", "work_of_separation_J_per_m2": "The energy to part the interface into two relaxed slabs, with the film still strained.", "shortest_distance_across_A": "The shortest distance between an atom of the substrate and one of the film.", "interface_dipole_eV": "How far joining raises the film's levels against the substrate's, from where a common vacuum level puts them."}, "search": ["the learned potential PET-MAD, with D3's dispersion, relaxed 32 placings, and has a work of separation of 3.60 J/m² for this one", "FeSe₂ ends, before relaxing and in one cell of its face, in FeSe₂, FeSe₂ at 1.8 Å", "Hf ends, before relaxing and in one cell of its face, in Hf, Hf at 0.4 Å, Hf at 2.4 Å, Hf at 2.8 Å"], "other_endings": [], "bonding": "shortest distance across 2.41 Å (Hf–Fe, the film's atom first); contacts within 1.17 times their covalent radii and 0.7 Å of both atoms' shortest: Hf–Fe 5.5 per nm² at 2.41–2.56 Å, Hf–Se 21.9 per nm² at 2.55–3.05 Å", "structure": {"cell_A": [[4.77, 5.745, 0.0], [-4.77, 5.745, 0.0], [0.0, 0.0, 48.0]], "symbols": "Fe Se Se Fe Se Se Fe Se Se Fe Se Se Fe Se Se Fe Se Se Fe Se Se Fe Se Se Fe Se Se Fe Se Se Fe Se Se Fe Se Se Fe Se Se Fe Se Se Fe Se Se Fe Se Se Fe Se Se Fe Se Se Fe Se Se Fe Se Se Fe Se Se Fe Se Se Fe Se Se Fe Se Se Fe Se Se Fe Se Se Hf Hf Hf Hf Hf Hf Hf Hf Hf Hf Hf Hf Hf Hf Hf Hf Hf Hf Hf Hf Hf Hf Hf Hf Hf Hf Hf Hf Hf Hf", "substrate_atoms": 78, "positions_from_the_learned_potential_A": [[0.0, 11.49, 7.64], [-0.96, 9.43, 7.35], [0.96, 2.06, 7.35], [-2.38, 8.62, 9.14], [1.39, 4.96, 9.2], [-1.39, 6.52, 9.2], [-4.77, 5.74, 10.95], [-1.02, 9.36, 10.93], [1.02, 2.13, 10.93], [2.39, 2.87, 12.73], [1.37, 4.99, 12.73], [-1.37, 6.5, 12.73], [0.0, 0.0, 14.51], [-1.02, 9.37, 14.51], [1.02, 2.12, 14.51], [2.39, 2.87, 16.3], [1.37, 4.99, 16.3], [-1.37, 6.5, 16.3], [0.0, 0.0, 18.08], [-1.02, 9.37, 18.08], [1.02, 2.12, 18.08], [2.39, 2.87, 19.87], [1.37, 4.99, 19.87], [-1.37, 6.5, 19.87], [0.0, 0.0, 21.66], [-1.02, 9.37, 21.66], [1.02, 2.12, 21.66], [2.39, 2.87, 23.44], [1.37, 4.99, 23.44], [-1.37, 6.5, 23.44], [0.0, 0.01, 25.23], [-1.02, 9.37, 25.23], [1.03, 2.14, 25.25], [-2.35, 8.65, 27.01], [1.38, 4.93, 27.02], [-1.4, 6.54, 26.97], [-4.59, 5.8, 28.6], [-1.04, 9.71, 28.94], [1.2, 2.1, 29.06], [0.0, 5.74, 7.64], [-0.96, 3.68, 7.35], [0.96, 7.8, 7.35], [-2.38, 2.87, 9.14], [-3.38, 4.96, 9.2], [3.38, 6.52, 9.2], [0.0, 5.74, 10.95], [-1.02, 3.62, 10.93], [1.02, 7.87, 10.93], [-2.39, 2.87, 12.73], [-3.4, 4.99, 12.73], [3.4, 6.5, 12.73], [0.0, 5.74, 14.51], [-1.02, 3.62, 14.51], [1.02, 7.87, 14.51], [-2.39, 2.87, 16.3], [-3.4, 4.99, 16.3], [3.4, 6.5, 16.3], [0.0, 5.74, 18.08], [-1.02, 3.62, 18.08], [1.02, 7.87, 18.08], [-2.39, 2.87, 19.87], [-3.4, 4.99, 19.87], [3.4, 6.5, 19.87], [0.0, 5.74, 21.66], [-1.02, 3.62, 21.66], [1.02, 7.87, 21.66], [-2.39, 2.87, 23.44], [-3.4, 4.99, 23.44], [3.4, 6.5, 23.44], [0.01, 5.74, 25.25], [-1.02, 3.62, 25.23], [1.01, 7.85, 25.2], [2.34, 8.59, 26.95], [-3.38, 4.96, 26.87], [3.44, 6.55, 27.01], [-0.14, 5.64, 28.65], [-1.46, 3.8, 28.86], [1.05, 7.61, 28.7], [-2.09, 2.88, 40.65], [2.68, 5.46, 40.29], [-0.5, 1.6, 38.41], [-0.51, 9.99, 37.93], [2.67, 6.04, 35.92], [-0.51, 2.94, 35.52], [-0.51, 10.42, 33.51], [2.66, 7.44, 33.06], [-0.4, 3.44, 31.14], [4.29, 6.06, 30.86], [1.09, 2.88, 40.65], [-3.68, 5.46, 40.29], [-2.09, 7.35, 38.41], [-2.1, 4.24, 37.93], [-3.69, 6.04, 35.92], [-2.1, 8.69, 35.52], [-2.13, 4.72, 33.39], [1.07, 1.62, 33.2], [2.6, 3.33, 31.2], [-2.05, 6.05, 30.33], [-0.5, 8.62, 40.65], [-0.5, 5.46, 40.29], [1.09, 7.35, 38.41], [1.08, 4.24, 37.93], [-0.51, 6.04, 35.92], [1.08, 8.69, 35.52], [1.1, 4.72, 33.54], [-0.47, 7.36, 33.04], [1.1, 9.19, 30.85], [1.13, 6.07, 30.8]], "relaxed_positions_A": [[0.0, 11.49, 7.64], [-0.96, 9.43, 7.35], [0.96, 2.06, 7.35], [-2.38, 8.62, 9.14], [1.39, 4.96, 9.2], [-1.39, 6.52, 9.2], [-4.77, 5.74, 10.95], [-1.02, 9.36, 10.93], [1.02, 2.13, 10.93], [2.39, 2.87, 12.73], [1.37, 4.99, 12.73], [-1.37, 6.5, 12.73], [0.0, 0.0, 14.51], [-1.02, 9.37, 14.51], [1.02, 2.12, 14.51], [2.39, 2.87, 16.3], [1.37, 4.99, 16.3], [-1.37, 6.5, 16.3], [0.0, 0.0, 18.08], [-1.02, 9.37, 18.08], [1.02, 2.12, 18.08], [2.39, 2.87, 19.87], [1.37, 4.99, 19.87], [-1.37, 6.5, 19.87], [0.0, 0.0, 21.66], [-1.02, 9.37, 21.66], [1.02, 2.12, 21.66], [2.39, 2.87, 23.44], [1.37, 4.99, 23.44], [-1.37, 6.5, 23.44], [-0.0, 0.01, 25.23], [-1.03, 9.38, 25.23], [1.03, 2.13, 25.24], [-2.37, 8.63, 27.0], [1.35, 4.91, 27.02], [-1.39, 6.53, 26.96], [-4.61, 5.8, 28.63], [-1.05, 9.7, 28.98], [1.22, 2.07, 29.12], [0.0, 5.74, 7.64], [-0.96, 3.68, 7.35], [0.96, 7.8, 7.35], [-2.38, 2.87, 9.14], [-3.38, 4.96, 9.2], [3.38, 6.52, 9.2], [0.0, 5.74, 10.95], [-1.02, 3.62, 10.93], [1.02, 7.87, 10.93], [-2.39, 2.87, 12.73], [-3.4, 4.99, 12.73], [3.4, 6.5, 12.73], [0.0, 5.74, 14.51], [-1.02, 3.62, 14.51], [1.02, 7.87, 14.51], [-2.39, 2.87, 16.3], [-3.4, 4.99, 16.3], [3.4, 6.5, 16.3], [0.0, 5.74, 18.08], [-1.02, 3.62, 18.08], [1.02, 7.87, 18.08], [-2.39, 2.87, 19.87], [-3.4, 4.99, 19.87], [3.4, 6.5, 19.87], [0.0, 5.74, 21.66], [-1.02, 3.62, 21.66], [1.02, 7.87, 21.66], [-2.39, 2.87, 23.44], [-3.4, 4.99, 23.44], [3.4, 6.5, 23.44], [0.01, 5.74, 25.24], [-1.02, 3.63, 25.23], [1.02, 7.85, 25.19], [2.33, 8.59, 26.94], [-3.4, 4.97, 26.9], [3.44, 6.56, 27.02], [-0.14, 5.63, 28.7], [-1.48, 3.8, 28.89], [0.98, 7.63, 28.67], [-2.08, 2.85, 40.7], [2.69, 5.44, 40.34], [-0.49, 1.58, 38.45], [-0.49, 9.96, 37.98], [2.69, 6.01, 35.97], [-0.49, 2.92, 35.56], [-0.49, 10.39, 33.58], [2.69, 7.38, 33.13], [-0.38, 3.38, 31.15], [4.37, 6.0, 30.96], [1.1, 2.85, 40.7], [-3.67, 5.44, 40.34], [-2.08, 7.32, 38.45], [-2.08, 4.22, 37.98], [-3.67, 6.01, 35.97], [-2.08, 8.66, 35.56], [-2.12, 4.7, 33.4], [1.06, 1.59, 33.25], [2.63, 3.31, 31.25], [-2.0, 6.03, 30.41], [-0.49, 8.6, 40.7], [-0.49, 5.44, 40.34], [1.1, 7.32, 38.45], [1.1, 4.22, 37.98], [-0.49, 6.01, 35.97], [1.1, 8.66, 35.56], [1.1, 4.69, 33.57], [-0.42, 7.31, 33.12], [1.15, 9.15, 30.84], [1.22, 6.07, 30.81]], "largest_force_eV_per_A": 0.066}, "notes_on_the_results": {"warnings": ["The slab of FeSe₂ carries a field, by which its levels are put 0.15 eV lower at the interface than in its middle. The values are less sure for that.", "Alone, the slab of FeSe₂ has states deep in its gap, as a face that isn't fully reconstructed does. Its bare levels, the dipole and the work may therefore be far from a real surface's, and so may the line-up where the crystals hardly bond.", "The comparison with measurements had no search of the whole zone, and took every spin–orbit shift from r²SCAN, so it doesn't test how the edges of FeSe₂ are found here."]}, "run_times": ["structure search with the learned potential PET-MAD and D3 (108 atoms): 204 s on 16 vCPUs (AMD EPYC).", "r²SCAN+rVV10 potentials and edges of a bulk crystal in our DFT code (6 atoms): 6 s on 16 vCPUs (AMD EPYC).", "HSE06 band edges of a bulk crystal in our DFT code (6 atoms): 12 s on 16 vCPUs (AMD EPYC).", "r²SCAN+rVV10 relaxation of a slab in our DFT code, 3 runs (30 to 108 atoms): 80 to 394 s each on 16 vCPUs (Intel Xeon).", "r²SCAN+rVV10 single point of a slab in our DFT code, 3 runs (30 to 108 atoms): 59 to 307 s each on 16 vCPUs (Intel Xeon).", "HSE06 band edges of FeSe₂, at listed points and over the zone, in our DFT code (6 atoms): 11 s on 16 vCPUs (AMD EPYC)."]}